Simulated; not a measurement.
{"series": "incorporation of an adatom, as the crystal changes (dopant: Pb; face: (001)-2×1; cover: none)", "what_changes": "the crystal", "about": "These values are gathered from the members' own records, and the series may have further members that aren't given here. A pair of members is compared in the methods that have both. The methods disagree on it if two put it in opposite orders, each by more than any stated margin, and it's otherwise too close to tell if one is within that margin. Signs are counted likewise. A percentage is null where the mean size is within the margin. Agreement between methods doesn't show that they're right.", "quantities": [{"quantity": "the incorporation energy, in eV", "methods_and_checks": ["Plane-wave PAW DFT on slabs in the DFT code, with no zero-point terms. A learned potential proposed the structures, r²SCAN+rVV10 converged them, and any other method is a single point on those. This sort of energy hasn't been checked against measurements. RPBE has no dispersion term, so can put a state that dispersion binds, as it does a large adsorbed molecule, far too high. The methods' agreement is therefore also counted without it."], "members": [{"member": "Ge", "r²SCAN+rVV10": 0.2, "HSE06-D3(BJ)": 0.2, "rev-vdW-DF2": 0.19, "RPBE": 0.22}, {"member": "Si", "r²SCAN+rVV10": 0.3, "HSE06-D3(BJ)": 0.33, "rev-vdW-DF2": 0.31, "RPBE": 0.35}], "agreement": {"margin": 0.03, "all methods but RPBE": {"on_each_member's_sign": {"agree": 2, "disagree": 0}, "on_each_pair's_order": {"agree": 1, "disagree": 0}}, "all methods": {"on_each_member's_sign": {"agree": 2, "disagree": 0}, "on_each_pair's_order": {"agree": 1, "disagree": 0}}, "HSE06-D3(BJ) against r²SCAN+rVV10": {"on_each_member's_sign": {"agree": 2, "disagree": 0}, "on_each_pair's_order": {"agree": 1, "disagree": 0}, "mean_difference": 0.015, "mean_absolute_difference_as_percent_of_the_mean_size": 6.0, "mean_absolute_difference_in_changes_between_members_as_percent_of_their_mean_size": 30.0}, "rev-vdW-DF2 against r²SCAN+rVV10": {"on_each_member's_sign": {"agree": 2, "disagree": 0}, "on_each_pair's_order": {"agree": 1, "disagree": 0}, "mean_difference": 0.0, "mean_absolute_difference_as_percent_of_the_mean_size": 4.0, "mean_absolute_difference_in_changes_between_members_as_percent_of_their_mean_size": 20.0}, "RPBE against r²SCAN+rVV10": {"on_each_member's_sign": {"agree": 2, "disagree": 0}, "on_each_pair's_order": {"agree": 1, "disagree": 0}, "mean_difference": 0.035, "mean_absolute_difference_as_percent_of_the_mean_size": 14.0, "mean_absolute_difference_in_changes_between_members_as_percent_of_their_mean_size": 30.0}}}]}